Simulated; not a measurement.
{"series": "Wet etching by HF₂⁻, with 3 further water molecules: MF₂ with two M′H₃ groups, one of which leaves", "what_changes": "the elements M and M′", "about": "These values are gathered from the members' own records, and the series may have further members that aren't given here. A pair of members is compared in the methods that have both. The methods disagree on it if two put it in opposite orders, each by more than any stated margin, and it's otherwise too close to tell if one is within that margin. Signs are counted likewise. A percentage is null where the mean size is within the margin. Agreement between methods doesn't show that they're right.", "quantities": [{"quantity": "the free-energy barrier at 25 °C, in kJ/mol, as the largest rise from the separate reactants, their complex or an intermediate", "methods_and_checks": ["Each cluster is a free molecule, whose name gives the bond that breaks after a dash, or as atoms 1 and 2 of its SMILES, and one step's rate isn't a film's etch rate. The functionals' values are def2-TZVPD single points by PySCF 2.15.1, in SMD water unless another continuum is named, on B3LYP-D4's structures, which a learned potential proposed, and with B3LYP-D4's vibrations. Any CCSD(T) is Psi4 1.11's DLPNO, with MP2's correction to the basis limit and ωB97M-V's solvation. The separate reactants are the cluster alone, and the etchant with its waters, each at 1 mol/L but for water, which is pure. Every method's barrier is along the path whose top is the lowest found by ωB97M-V, though it may start from a minimum beside that path, and every method's highest free energy is on that same path, which needn't be the lowest by the other methods. These calculations missed their check against measurements. ωB97M-V's barriers are 13 kJ/mol (17%) off on average for molecules in water, and order 49 of 53 clearly different pairs rightly, but its differences are about as far off as the measured ones are large. Against films' etch rates it's 27 kJ/mol (30%) off for Si, Ge and their compounds, and 44 (54%) too low for metals' oxides. It orders only 24 of 35 clear pairs of films rightly, and wrongly makes nitride faster than silica in dilute HF, and Ge slower than Si in H₂O₂."], "members": [{"member": "Si(SiH₃)F₂–SiH₃", "note": "Associative. Its record lists a doubt.", "ωB97M-V": 63.3, "PBE0-D3(BJ)": 74.6, "r²SCAN-D4": 61.3, "LC-ωPBE-D3(BJ)": 94.0, "CCSD(T)": 85.3, "ωB97M-V in C-PCM": 70.3}, {"member": "Si(GeH₃)F₂–GeH₃", "note": "Associative. Its record lists a doubt.", "ωB97M-V": 42.5, "PBE0-D3(BJ)": 52.4, "r²SCAN-D4": 36.7, "LC-ωPBE-D3(BJ)": 73.4}, {"member": "Ge(SiH₃)F₂–SiH₃", "note": "Associative. Its record lists a doubt.", "ωB97M-V": 151.1, "PBE0-D3(BJ)": 152.9, "r²SCAN-D4": 135.4, "LC-ωPBE-D3(BJ)": 171.6, "ωB97M-V in C-PCM": 153.4}, {"member": "Ge(GeH₃)F₂–GeH₃", "note": "Associative. Its record lists a doubt.", "ωB97M-V": 137.6, "PBE0-D3(BJ)": 145.4, "r²SCAN-D4": 132.0, "LC-ωPBE-D3(BJ)": 161.4, "ωB97M-V in C-PCM": 126.1}]}, {"quantity": "the path's highest free energy above the separate reactants at 25 °C, in kJ/mol", "methods_and_checks": ["Each cluster is a free molecule, whose name gives the bond that breaks after a dash, or as atoms 1 and 2 of its SMILES, and one step's rate isn't a film's etch rate. The functionals' values are def2-TZVPD single points by PySCF 2.15.1, in SMD water unless another continuum is named, on B3LYP-D4's structures, which a learned potential proposed, and with B3LYP-D4's vibrations. Any CCSD(T) is Psi4 1.11's DLPNO, with MP2's correction to the basis limit and ωB97M-V's solvation. The separate reactants are the cluster alone, and the etchant with its waters, each at 1 mol/L but for water, which is pure. Every method's barrier is along the path whose top is the lowest found by ωB97M-V, though it may start from a minimum beside that path, and every method's highest free energy is on that same path, which needn't be the lowest by the other methods. These calculations missed their check against measurements. ωB97M-V's barriers are 13 kJ/mol (17%) off on average for molecules in water, and order 49 of 53 clearly different pairs rightly, but its differences are about as far off as the measured ones are large. Against films' etch rates it's 27 kJ/mol (30%) off for Si, Ge and their compounds, and 44 (54%) too low for metals' oxides. It orders only 24 of 35 clear pairs of films rightly, and wrongly makes nitride faster than silica in dilute HF, and Ge slower than Si in H₂O₂."], "members": [{"member": "Si(SiH₃)F₂–SiH₃", "ωB97M-V": 63.3, "PBE0-D3(BJ)": 74.6, "r²SCAN-D4": 61.3, "LC-ωPBE-D3(BJ)": 94.0, "CCSD(T)": 85.3, "ωB97M-V in C-PCM": 70.3}, {"member": "Si(GeH₃)F₂–GeH₃", "ωB97M-V": 42.5, "PBE0-D3(BJ)": 52.4, "r²SCAN-D4": 36.7, "LC-ωPBE-D3(BJ)": 73.4}, {"member": "Ge(SiH₃)F₂–SiH₃", "ωB97M-V": 151.1, "PBE0-D3(BJ)": 152.9, "r²SCAN-D4": 135.4, "LC-ωPBE-D3(BJ)": 171.6, "ωB97M-V in C-PCM": 153.4}, {"member": "Ge(GeH₃)F₂–GeH₃", "ωB97M-V": 137.6, "PBE0-D3(BJ)": 145.4, "r²SCAN-D4": 132.0, "LC-ωPBE-D3(BJ)": 161.4, "ωB97M-V in C-PCM": 126.1}]}]}